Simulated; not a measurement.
{"film": "amorphous In–Zn oxide (In:Zn = 1:1)", "defect": "one added Cl", "method": "Plane-wave PAW DFT in our DFT code, at the one k-point (¼, ¼, ¼) and at the film's own fixed lattice. r²SCAN found the structures, with the middle of a smooth cutoff at 330 eV in the searches and then at 540 eV. HSE06, DD-PBE0 and HISS are single points at those structures, at 510 eV. DD-PBE0 has 1/ε∞ = 0.248 of exact exchange, by the film's calculated ε∞, and HISS is a double range-separated hybrid. An even number of electrons was relaxed without spin, and then tested for a lower magnetic state in r²SCAN, but not in the hybrids. \"HSE06, relaxed\" is no single point, but has each structure converged again in HSE06. At each charge DFT relaxed starting structures about the site. Where a first round of those gave a form of the wanted sort, with an even number of electrons, a learned potential proposed more. The lowest form of that sort was taken, which needn't be the lowest in the cell. Where hops were searched, it then settled, step by step, into any lower minimum that it reaches with its charge kept, either over less than 0.2 eV or, if that minimum is no hop away, by a way no higher than its lowest hop. The film wasn't annealed about it. Only the ion Cl⁻ was searched, between the film's atoms or in the place of an O that it pushes out. The first starts lay within about 3.5 Å of the chosen O, and were followed wherever they relaxed to. A hop moves the defect by over 1.5 Å, or changes which anions are bonded to each other. It keeps its charge all the way, and in r²SCAN has a barrier back of at least 0.15 eV. Ways on which the charge leaves for a band weren't aimed at, and don't count. A move of under 2.5 Å counts only if the ion both loses a metal and gains one. Changing places with an O was hardly searched. A hop may only cross the void that it's in, and leaving that can take several times as much, so the lowest doesn't show how mobile it is. A hop's barrier is r²SCAN's highest saddle over the start, with no zero-point energy or correction for images. Where it has several, those within 0.1 eV of that one were tested too, and some lower ones, as where its prefactor is large. Its rate adds the waiting time over any of them that lengthens the wait by a quarter or more in some method. An untested one may still be the slowest. A rate is along that one way, and counts no time in any minimum but the start. A hop's end may fall further. A single hop may be undone, so these aren't the activation energies of diffusion. Rates are from harmonic transition-state theory with quantum modes and no thermal expansion, times Skodje and Truhlar's tunnelling factor for a parabolic barrier. A prefactor is one saddle's rate divided by exp(−barrier/kT), so it includes the zero-point energy, which the barrier leaves out. Every method's rate has r²SCAN's prefactor, in which any other mode within 15 cm⁻¹ of zero counts as 15. A hop is a site's lowest of its sort in r²SCAN, even where the defect would sooner ionise. A site has no value where none of that sort was converged, and may have none where its search suggests a lower one, so those that have one needn't be typical. Nor has it one in a method in which the hop is shallow, with a filled level at its start or a counted saddle over the conduction edge or within 0.3 eV of it. Of a site's hops that end with the same sort of bonds among anions, only the lowest counts, and none does where a lower way was left unjoined. Two sites that lead to one form and hop count once. Each quantity is over the sites that have it in all the methods shown, if there are at least four, and a method that lacks over a fifth of its sites isn't shown. Any groups are by the metals about the defect's anion at the start.", "film's_making": "The film is modelled by 7 cubic, periodic and stoichiometric cells of 162 atoms, with no surface and no hydrogen of their own. A learned potential cooled each from a melt, at 10 K/ps from 1,900 to 700 K, at no pressure. 5 more of this film's cells were dropped for beginning to crystallise. r²SCAN relaxed the cells to zero pressure, though a cube keeps a shear stress of about 1 GPa, and aged them: it put a vacancy (neutral, and +2) or a proton at each O, or a hydride beside each metal atom, relaxed, undid that and relaxed again, and kept any form that was over 0.04 eV lower with no O–O or metal–metal bond. A wider search can still find lower ones. A sputtered or ALD film isn't made so, and its structure may differ.", "known_errors": {"hops": "At 14 sites of seven such defects in two compositions, r²SCAN's search was repeated with about twice the starts and paths. Two, of F and Cl in an O's place, found lower starts and hadn't ended. Of the others' 14 lowest barriers, eight stayed within 0.05 eV, and six fell, by 3 to 23%, so a lower hop is often missed. Converged again in cells four times as large, in r²SCAN at the lower cutoff, 13 barriers moved by 0.06 eV (root mean square; 4% of their mean), and one of them by about 20%. Another, which moves 26 atoms, didn't converge there. At the same structures, 94 r²SCAN barriers, none of them O₂'s, differed in VASP by 0.05 eV (root mean square; 4% of their mean), and the oxide ion's by 9%. Against the RPA at the same structures, 131 barriers of F, Cl, N₂ and the oxide ion differed by 8% in r²SCAN, 4% in HSE06, 5% in DD-PBE0 and 14% in HISS (root mean squares, over their mean of 1.3 eV). These defects' prefactors weren't tested, and nor was the harmonic approximation."}, "lab_check": {"hops": "We know of no measured barrier or rate that is surely this defect's, so these values are unchecked."}, "density_g/cm³": 6.32, "sites": "7 in 7 cells, each an O that was chosen at random, apart from its cell's others", "sites_at_which_a_hop_was_found,_by_charge": {"−1": 7}, "the barrier of the lowest hop found at charge −1 (Cl moves to another place), in eV": {"sites": 6, "mean": {"r²SCAN": 1.43, "HSE06": 1.47, "DD-PBE0": 1.47, "HISS": 1.51, "HSE06, relaxed": 1.47}, "standard_deviation": {"r²SCAN": 0.63, "HSE06": 0.67, "DD-PBE0": 0.67, "HISS": 0.75, "HSE06, relaxed": 0.67}, "least": {"r²SCAN": 0.7, "HSE06": 0.72, "DD-PBE0": 0.72, "HISS": 0.6, "HSE06, relaxed": 0.73}, "most": {"r²SCAN": 2.46, "HSE06": 2.49, "DD-PBE0": 2.49, "HISS": 2.52, "HSE06, relaxed": 2.5}}, "log10 of the rate per second of the lowest hop found at charge −1 (Cl moves to another place), at 100 °C": {"sites": 5, "mean": {"r²SCAN": -3.6, "HSE06": -4.3, "DD-PBE0": -4.3, "HISS": -5.0, "HSE06, relaxed": -4.3}, "standard_deviation": {"r²SCAN": 5.3, "HSE06": 6.1, "DD-PBE0": 6.1, "HISS": 7.6, "HSE06, relaxed": 6.1}}, "log10 of the rate per second of the lowest hop found at charge −1 (Cl moves to another place), at 250 °C": {"sites": 5, "mean": {"r²SCAN": 1.1, "HSE06": 0.6, "DD-PBE0": 0.6, "HISS": 0.1, "HSE06, relaxed": 0.6}, "standard_deviation": {"r²SCAN": 3.7, "HSE06": 4.3, "DD-PBE0": 4.3, "HISS": 5.4, "HSE06, relaxed": 4.3}}, "log10 of the rate per second of the lowest hop found at charge −1 (Cl moves to another place), at 400 °C": {"sites": 5, "mean": {"r²SCAN": 3.8, "HSE06": 3.4, "DD-PBE0": 3.3, "HISS": 2.9, "HSE06, relaxed": 3.3}, "standard_deviation": {"r²SCAN": 2.8, "HSE06": 3.3, "DD-PBE0": 3.3, "HISS": 4.1, "HSE06, relaxed": 3.3}}}